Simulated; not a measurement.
{"what": "One Br atom of 25 eV hits Si(100)-(2×1), with one Br on each dimer atom, along the normal, as an ion from a plasma would", "aimed_at": "a point 0.1 Å from the highest Si atom", "series": "Other records change one of the energy, the projectile, the angle, the aim and the surface.", "method": "Born–Oppenheimer dynamics on r²SCAN forces from plane-wave PAW DFT in VASP, at a cutoff of 400 eV, with the PAW files Si_GW, H_GW and Br_GW, the Γ point, Gaussian smearing of 0.08 eV and no dipole correction. Our script moved the atoms by velocity Verlet, with a varying time step. The slab was relaxed in r²SCAN, to forces of 0.04 eV/Å, and starts at rest, with no thermal or zero-point motion. The Br arrives as a neutral atom with 25 eV far from the surface, and stands for an ion that has been neutralised on its way in. It starts spin-polarised, and the total spin is free to change. The atoms at the slab's back are on weak springs, with friction and a mass of at least 16 daltons, so that they take up the shock as a deep solid would. Atoms over 6.1 Å to the side of the first contact have a weaker friction, which takes up what would have spread sideways, unless the projectile has touched them or they're off their sites. Spin-polarised states are tried as atoms come loose. They're also tried every 70 steps while a bond is broken. From 104 fs on, up to 32 more trials come every four steps while a recoil of B, C, N, O, S, Se, Mo or W that has been torn from its bonds has no moment, or has come back with a high spin (when a lower one is tried), and up to 20 of them every ten steps while a bond is broken and there's no spin. A torn recoil counts as loose. If a trial's state is lower, and the atom or group that gains the moment is loose, that gets the difference back as motion, having been pulled back by too high a state. Otherwise the difference is lost. Whatever comes clear of the slab is taken out of the cell, and its energy is corrected for the rest of its way by calculating it and the slab apart. The run ends 60 fs after the last atom had 1 eV or was on its way out, or at a limit of time or steps. It goes on for up to 510 fs after the hardest collision while a halogen, or a projectile heavier than He, is driven in and most of the energy is potential, since it may then rebound. If a bond has changed, an atom other than H is over 2 Å from its place, or the slab has gained or lost an atom, it's then relaxed with its back held, which is a sudden quench.", "surface": "The slab was cut from the bulk crystal, with 7 atomic layers and an H-capped back. The lowest 2 layers and their H are held. For this impact it was repeated sideways, to 2 times the area and thickened by 2.7 Å of its crystal. The cell is Si₁₄₄Br₁₆H₃₂, over 236 Å², and 13.7 Å thick. Here only 64 atoms count as its back, and the rest are free.", "known_errors": "This is one trajectory, and no yield or mean. The first collision changes smoothly with the aim and the energy, but what leaves and what damage stays can change wholly with a shift of a few tenths of an Å, as a real surface's vibrations would bring. The surface is undamaged, where one under a plasma is soon disordered. The electrons stay in their ground state, so an ion's neutralisation energy and any heating of the electrons are left out. Along the part of its path that lies no more than 1 Å outside the slab, Lindhard and Scharff's formula puts the projectile's loss to them at 0.6 eV (2% of its energy), which is only a rough guide for so slow an atom. The usual cells' sizes and frictions were tested with the learned potential NEP89 and a ZBL repulsion, on 780 impacts of Ar at 25 to 75 eV on 13 surfaces, against cells of about 800 to 1,500 atoms, which for the amorphous ones were wider but no deeper. The projectile's fate was the same in 97%, and the energy that it kept differed by a mean 0.4% of the impact's. Where either cell lost an atom off its top, both lost as many in about 70%. The counts of broken bonds differed by 28% of their mean. This sort of impact hasn't been checked against measurements.", "depths": "Depths count down from the host's top, which is the highest atom of its own elements in the slab at rest, outside any loose molecule, and are negative above that. Bonds are judged by distance.", "first_atoms_near_the_line_of_flight_in_r²SCAN": [{"atom": "Br", "depth_Å": -2.1, "off_the_line_by_Å": 0.77, "bonded_to": "1 Si", "its_shortest_bond_Å": 2.22, "Bader_charge_e": -0.65}, {"atom": "Si", "depth_Å": 0.01, "off_the_line_by_Å": 0.1, "bonded_to": "3 Si and 1 Br", "its_shortest_bond_Å": 2.22, "Bader_charge_e": 0.57}, {"atom": "Si", "depth_Å": 1.21, "off_the_line_by_Å": 1.95, "bonded_to": "4 Si", "its_shortest_bond_Å": 2.35}, {"atom": "Si", "depth_Å": 4.02, "off_the_line_by_Å": 1.17, "bonded_to": "4 Si", "its_shortest_bond_Å": 2.33}], "the_trajectory_in_r²SCAN": {"fs": 516, "steps": 218, "the_projectile's_greatest_depth_Å": -1.05, "its_closest_approaches_Å": {"Br": 1.67, "Si": 1.99}, "falls_to_a_lower_electronic_state": ["0.06 eV at 99 fs"], "greatest_kinetic_energy_of_one_of_the_slab's_atoms_eV": {"Si": {"in_the_trajectory": 1.49, "from_a_head-on_collision_of_two_free_atoms": 19.24}, "Br": {"in_the_trajectory": 15.98, "from_a_head-on_collision_of_two_free_atoms": 25.0}}, "where_the_energy_is_at_the_end_eV": {"the_motion_of_all_that_left": 0.0, "the_motion_of_all_that_stayed": 7.67, "potential_energy": 9.3, "taken_up_by_friction": 8.06, "lost_in_changes_of_electronic_state": 0.06, "lost_by_the_total's_error": -0.09}, "some_steps": {"columns": ["fs", "the projectile's depth, Å", "its kinetic energy, eV", "its nearest atom, Å", "the slab's kinetic energy, eV", "the potential energy, eV"], "rows": [[1.2, -6.06, 25.22, "Br 4.04", 0.0, -0.22], [9.2, -5.43, 25.25, "Br 3.42", 0.0, -0.26], [17.3, -4.8, 25.24, "Br 2.81", 0.0, -0.25], [25.4, -4.17, 24.08, "Br 2.22", 0.02, 0.89], [34.2, -3.55, 15.34, "Br 1.72", 1.38, 8.29], [37.3, -3.38, 10.57, "Br 1.67", 4.29, 10.2], [47.8, -3.04, 6.83, "Br 2.11", 15.28, 2.85], [63.9, -2.7, 5.87, "Br 2.37", 16.65, 2.45], [160.2, -1.33, 1.19, "Si 2.32", 9.11, 14.23], [285.5, -1.53, 0.68, "Si 2.22", 9.38, 11.55], [369.5, -2.58, 0.87, "Si 2.34", 6.86, 11.99], [495.2, -2.56, 0.37, "Si 2.14", 6.22, 10.85]]}}, "the_hardest_collision": {"about": "The step with the greatest force on the projectile, before anything had left. Its potential energy counts from the slab at rest and the projectile far away, and is a single point in each method on r²SCAN's structures. ", "fs": 37.3, "depth_Å": -3.38, "nearest_atom": "Br", "distance_Å": 1.67, "r²SCAN_force_eV_per_Å": 41.8, "the_projectile's_kinetic_energy_eV": 10.57, "potential_energy_eV": {"r²SCAN": 10.21, "r²SCAN+rVV10": 10.05, "PBEsol": 9.35, "RPBE": 10.57, "HSE06": 10.19}, "the_methods'_spread": "1.22 eV, which is 5% of the impact's energy"}, "afterwards": {"about": "The slab was relaxed in r²SCAN to forces of 0.06 eV/Å, which can leave a few tenths of an eV of strain. The lasting energy is that of this slab over the untouched slab's and the free projectile's. The other methods' are single points on r²SCAN's structures. One k-point couples the damage to its periodic images, so each method's value includes +0.32 eV, by which a shifted 2×2 mesh changes r²SCAN's on the same structures.", "lasting_energy_eV (negative is downhill)": {"r²SCAN": 4.45, "r²SCAN+rVV10": 4.13, "PBEsol": 3.09, "RPBE": 4.84}, "methods_on_its_sign": "they agree", "starting_places_with_no_like_atom_within_1_Å": "1 Si and 1 Br", "net_moment_before_and_after_μB": [0.0, 1.0], "the_projectile's_place": "1.75 -1.62 2.32", "the_furthest_moves_of_over_1_Å": ["Br from -0.61 0.48 2.10 to -4.61 3.98 -5.22", "Br from -3.31 3.18 2.10 to -1.04 0.94 1.87", "Br from 2.13 -2.26 2.10 to 2.38 -4.72 1.09", "Si from -4.67 4.54 -4.02 to -5.25 5.13 -3.39"]}, "starting_structure": {"about": "36 atoms at and beneath the first contact, relaxed in r²SCAN. All places are in Cartesian Å, with x and y from the aim, and z from the host's top. The line of flight crosses x = y = 0 at z = -0.01.", "cell": [[10.872, 10.872, 0.0], [-10.872, 10.872, 0.0], [0.0, 0.0, 27.7]], "r²SCAN_gap_on_these_k-points_eV": 1.2, "atoms": ["Br -0.61 0.48 2.10", "Br 2.13 -2.26 2.10", "Br 2.12 3.19 2.10", "Br -3.32 -2.24 2.10", "Br -3.31 3.18 2.10", "Br 4.85 0.46 2.10", "Br -0.59 -4.98 2.10", "Si -0.09 -0.03 -0.01", "Si 1.61 -1.74 0.00", "Si 2.62 2.68 -0.01", "Si -2.81 -2.75 -0.01", "Si 4.33 0.98 0.00", "Si -1.10 -4.46 0.00", "Si -3.82 3.69 0.00", "Si 3.41 -0.82 -1.20", "Si 0.69 -3.54 -1.20", "Si -2.02 4.61 -1.20", "Si -4.74 1.90 -1.20", "Si 0.83 1.76 -1.21", "Si -1.89 -0.96 -1.21", "Si 3.55 4.48 -1.21", "Si -4.61 -3.67 -1.21", "Si -0.60 3.19 -2.45", "Si -3.32 0.47 -2.45", "Si 4.84 -2.25 -2.45", "Si 2.12 -4.96 -2.45", "Si 2.12 0.47 -2.69", "Si -0.59 -2.25 -2.69", "Si -1.96 1.83 -3.84", "Si 0.76 4.55 -3.84", "Si -4.67 -0.89 -3.84", "Si 3.48 1.83 -4.02", "Si -1.95 -3.61 -4.02", "Si 0.76 -0.89 -4.02", "Si -0.62 0.49 -5.29", "Si 2.15 -2.28 -5.29"]}, "run_times": ["r²SCAN relaxation in VASP (192 atoms): 1,240 s on 32 vCPUs (AMD EPYC).", "single points of a free atom or molecule in VASP, in several spin states (r²SCAN) (1 atoms): 69 s on 16 vCPUs (AMD EPYC).", "a leg of a r²SCAN trajectory in VASP, 7 runs (193 atoms): 5,740 to 7,876 s each on 32 vCPUs (AMD EPYC).", "single points in VASP (r²SCAN, r²SCAN+rVV10, PBEsol, RPBE), 3 runs (192 to 193 atoms): 531 to 990 s each on 32 vCPUs (AMD EPYC).", "single points of a free atom or molecule in VASP, in several spin states (r²SCAN, r²SCAN+rVV10, PBEsol, RPBE) (1 atoms): 70 s on 16 vCPUs (AMD EPYC).", "r²SCAN relaxation in VASP, after an impact (193 atoms): 3,565 s on 32 vCPUs (AMD EPYC).", "single point in VASP (r²SCAN), 2 runs (192 to 193 atoms): 621 to 1,151 s each on 32 vCPUs (AMD EPYC, Intel Xeon).", "r²SCAN single point in VASP, with Bader's charges by critic2 (192 atoms): 284 s on 32 vCPUs (AMD EPYC).", "single points in VASP (r²SCAN, HSE06), 2 runs (192 to 193 atoms): 2,211 to 2,381 s each on 32 vCPUs (AMD EPYC).", "single points of a free atom or molecule in VASP, in several spin states (r²SCAN, HSE06) (1 atoms): 42 s on 16 vCPUs (AMD EPYC)."]}